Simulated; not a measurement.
{"material": "amorphous Si₆₉Ta₂₅Mg₆ oxide", "family": "silicate, aluminate and oxynitride glasses", "design": {"Al": 0, "Mg": 6, "Sr": 0, "La": 0, "Y": 0, "Sc": 0, "Ta": 25, "Ti": 0, "nitrogen": 0}, "nominal_atomic_percent": {"Si": 22.51, "Ta": 8.16, "Mg": 1.96, "O": 67.37}, "method": "One small cell of this glass, which a learned potential quenched from the melt. r²SCAN in the DFT code relaxed the atoms without spin, in a cell whose volume the potential had set, and HSE06 was run on the result. A gap lies between a cell's highest filled and lowest empty levels at Γ, so tail and defect states count. The formation energy is from the elements' crystals and O₂ and N₂ molecules, with no correction. The quench is many orders of magnitude faster than any real melt's, and the glass has no hydrogen or pores, so a deposited film may be denser or lighter. This composition may crystallise or unmix when it is really melted.", "check_against_measurements": "None of these values has been checked against measurements.", "atoms_in_the_cell": {"Mg": 2, "O": 53, "Si": 18, "Ta": 6}, "shows_crystalline_order": false, "formation_energy_ev_per_atom": -2.912, "r2scan_gap_ev": 4.28, "hse06_gap_ev": 5.426, "relaxation": {"converged": true, "steps": 9, "energy_change_ev": -0.2, "largest_force_left_ev_per_angstrom": 0.019}, "structure_from_the_learned_potential": {"cubic_cell_side_angstrom": 10.638, "positions_angstrom": {"Mg": [[8.024, 0.416, 0.036], [4.252, 10.119, 4.606]], "O": [[0.996, 5.923, 0.435], [10.558, 6.628, 5.768], [2.21, 10.221, 8.74], [2.265, 3.39, 4.513], [0.381, 1.773, 5.909], [6.316, 5.51, 9.91], [1.798, 5.41, 2.872], [7.359, 3.778, 8.367], [8.337, 1.904, 5.025], [3.871, 8.268, 8.241], [10.446, 4.014, 1.939], [3.267, 0.926, 5.67], [8.519, 5.972, 4.279], [3.232, 1.958, 10.011], [8.736, 2.169, 10.015], [2.411, 6.031, 5.313], [3.876, 10.129, 0.116], [10.209, 8.059, 10.615], [1.326, 8.151, 4.113], [4.576, 0.579, 8.394], [7.92, 7.319, 9.74], [10.126, 6.042, 8.872], [9.151, 2.113, 7.467], [6.185, 1.331, 6.466], [0.351, 9.737, 2.214], [8.653, 6.82, 1.712], [8.311, 5.874, 6.972], [5.075, 9.231, 2.307], [8.712, 10.473, 3.319], [2.632, 8.484, 1.814], [6.481, 5.712, 2.689], [1.668, 7.585, 9.187], [7.149, 0.938, 8.762], [6.219, 9.401, 7.531], [2.143, 3.662, 0.918], [4.237, 4.842, 3.693], [4.719, 3.437, 1.196], [7.991, 9.247, 0.852], [8.789, 4.63, 10.485], [9.729, 4.077, 5.667], [6.681, 0.695, 1.41], [7.24, 8.166, 3.415], [6.0, 2.867, 4.244], [4.593, 8.53, 5.655], [3.742, 4.689, 9.701], [5.583, 6.753, 7.686], [9.553, 1.277, 1.354], [7.465, 3.373, 2.071], [0.398, 1.37, 3.423], [4.514, 7.542, 0.212], [2.515, 10.456, 3.585], [6.18, 0.264, 4.188], [1.709, 8.35, 6.685]], "Si": [[1.178, 4.787, 1.537], [8.673, 7.845, 0.439], [4.051, 8.855, 1.115], [1.699, 9.196, 2.933], [6.729, 1.607, 4.962], [6.002, 0.358, 7.736], [3.437, 0.415, 9.505], [1.36, 7.285, 5.476], [10.061, 0.379, 2.611], [5.116, 8.237, 7.107], [8.04, 2.36, 8.582], [9.554, 2.49, 5.956], [2.279, 8.677, 8.173], [9.266, 5.652, 5.685], [0.408, 6.859, 9.902], [7.734, 6.692, 3.06], [2.691, 4.928, 4.136], [3.492, 3.4, 0.09]], "Ta": [[8.162, 5.585, 8.903], [8.982, 3.22, 1.056], [1.838, 1.565, 4.718], [6.952, 9.951, 2.592], [4.795, 6.289, 9.431], [5.691, 4.011, 2.742]]}}, "structure_relaxed_by_dft": {"cubic_cell_side_angstrom": 10.638, "positions_angstrom": {"Mg": [[8.026, 0.427, 0.072], [4.217, 10.133, 4.657]], "O": [[1.048, 5.87, 0.374], [10.61, 6.575, 5.748], [2.189, 10.24, 8.704], [2.218, 3.412, 4.49], [0.386, 1.764, 5.964], [6.294, 5.536, 9.923], [1.744, 5.461, 2.879], [7.414, 3.81, 8.368], [8.337, 1.907, 4.996], [3.86, 8.282, 8.26], [10.495, 3.979, 1.878], [3.238, 0.949, 5.665], [8.527, 5.953, 4.303], [3.227, 1.962, 10.009], [8.745, 2.169, 10.001], [2.477, 6.044, 5.279], [3.876, 10.12, 0.064], [10.205, 8.023, 0.05], [1.351, 8.166, 4.11], [4.548, 0.601, 8.349], [7.935, 7.315, 9.764], [10.117, 6.067, 8.881], [9.086, 2.033, 7.444], [6.22, 1.362, 6.479], [0.321, 9.739, 2.233], [8.621, 6.783, 1.73], [8.355, 5.92, 6.992], [5.08, 9.234, 2.25], [8.687, 10.463, 3.303], [2.607, 8.531, 1.79], [6.476, 5.69, 2.728], [1.641, 7.624, 9.202], [7.1, 0.962, 8.806], [6.207, 9.423, 7.546], [2.258, 3.663, 1.001], [4.178, 4.745, 3.551], [4.829, 3.412, 1.114], [7.98, 9.246, 0.882], [8.798, 4.627, 10.471], [9.708, 4.053, 5.716], [6.695, 0.69, 1.434], [7.226, 8.15, 3.428], [6.005, 2.846, 4.21], [4.577, 8.543, 5.678], [3.735, 4.689, 9.677], [5.589, 6.78, 7.705], [9.544, 1.259, 1.34], [7.527, 3.378, 2.06], [0.34, 1.37, 3.46], [4.48, 7.523, 0.217], [2.493, 10.488, 3.601], [6.16, 0.25, 4.219], [1.723, 8.32, 6.688]], "Si": [[1.221, 4.778, 1.524], [8.655, 7.838, 0.492], [4.033, 8.861, 1.089], [1.687, 9.232, 2.93], [6.737, 1.597, 4.959], [5.996, 0.377, 7.741], [3.418, 0.423, 9.473], [1.395, 7.278, 5.456], [10.034, 0.384, 2.623], [5.104, 8.258, 7.122], [8.018, 2.358, 8.576], [9.544, 2.461, 5.963], [2.274, 8.685, 8.17], [9.291, 5.636, 5.696], [0.411, 6.873, 9.928], [7.732, 6.687, 3.097], [2.67, 4.933, 4.099], [3.549, 3.401, 0.077]], "Ta": [[8.207, 5.612, 8.903], [9.019, 3.198, 1.025], [1.813, 1.583, 4.733], [6.926, 9.959, 2.619], [4.782, 6.301, 9.432], [5.727, 3.992, 2.714]]}}, "run_times": ["a learned potential's quench at 7 K/ps in LAMMPS, 4 melts to a run, 4 runs (398 to 403 atoms): 3,294 to 3,853 s each on 4 vCPUs (AMD EPYC).", "a learned potential's quench of 6 small cells in LAMMPS (79 atoms): 287 s on 4 vCPUs (AMD EPYC).", "r²SCAN relaxation, 6 runs (77 to 81 atoms): 44 to 101 s each on 16 vCPUs (Intel Xeon).", "r²SCAN single point, 6 runs (77 to 81 atoms): 9 to 16 s each on 16 vCPUs (Intel Xeon).", "HSE06 single point, 6 runs (77 to 81 atoms): 20 to 63 s each on 16 vCPUs (AMD EPYC, Intel Xeon)."]}